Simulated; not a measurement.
{"material": "F-43m CdTe(110) on P-3m1 Pr₂O₂Se(01-11)", "family": "junctions of semiconductors and insulators", "design": {"substrate": "Pr2O2Se", "film": "CdTe", "fit": 1}, "method": "One abrupt interface between two stoichiometric slabs in vacuum, at 0 K, with the film strained to the substrate. Indices are on the axes of each space group's standard setting. Each crystal was relaxed beforehand in r²SCAN+rVV10 in VASP. The learned potential PET-MAD ranked its faces and endings, and with D3 chose the arrangement, and but for magnetic metals and some other magnets set the film's thinning and inner displacements and each slab's far face, which DFT holds as they are. r²SCAN+rVV10 in our DFT code (PAW, 480 eV, dipole correction) relaxed up to 6 Å on each side of the interface, and the same atoms of each slab alone, for up to three pairs of endings. The values are those of the pair with the highest work of separation less the cost of its two cuts, which is the potential's less what the bare slabs gain in DFT. Band edges are those of the unstrained bulk crystals in HSE06, plus any spin–orbit shift from r²SCAN in VASP, lined up by the atoms' potentials in each slab's middle, and followed to the interface along any field there.", "check_against_measurements": {"summary": "The valence offsets were compared with published measurements on 103 pairs, whatever face was measured, and the conduction offsets on 40, many of them derived from measured gaps. They were 0.91 and 0.93 eV off (root mean square). Half of the valence offsets were within 0.38 eV, but 19 missed by over 1 eV, and the worst by 3.9 eV. Sorted afterwards, those with a face that is said to be made neutral by a partly filled plane, or with a warning of a field, did no better than predicting no change, and those with a gap of over 6 eV were about 1.2 eV off. The work and the dipole are unchecked. About a fifth of the library was added after this comparison: most of its magnets, ordered alloys and semimetals, every crystal of over 24 atoms, and those with Pr, Nd or a noble gas.", "properties": {"valence offset": {"bar": "missed, with a mean error in a change of 0.92 eV, against a bar of 0.35 and 1.76 for predicting no change", "least_change_taken_as_resolved": "0.95 eV"}, "conduction offset": {"bar": "missed, with a mean error in a change of 0.70 eV, against a bar of 0.35 and 1.42 for predicting no change", "least_change_taken_as_resolved": "0.95 eV"}}}, "known_limit": "Our DFT code often warns that a k-mesh, which is shifted off Γ, lacks the crystal's symmetry. For 107 bulk crystals with that warning, the HSE06 gaps were within 0.1 eV of VASP's. Its effect on the slabs is untested.", "warnings": ["The 4f electrons of Pr are held in the core, as for a trivalent atom, by pslibrary's PAW files with an added f projector that was set by agreement with VASP.", "In real Pr₂O₂Se, 4f levels can lie inside this gap, which may then be narrower, and neither code has them.", "Nothing tests how far the two crystals would react in time, or whether this interface could be grown. Other faces, endings or oxygen contents can give very different values."], "substrate": {"formula": "Pr2O2Se", "space_group": "P-3m1", "lattice_lengths_A": [4.028, 4.028, 7.082], "face": "(01-11)", "cells_in_the_ending": 1, "outer_planes_before_relaxing": "O, Pr₂Se at 0.9 Å, O at 1.8 Å", "on_the_relaxed_bare_face": "each element's outermost atom lies at a depth of 0.0 Å for O, 0.5 Å for Se and 0.6 Å for Pr", "hse06_gap_eV": 3.0, "r2scan_rvv10_gap_without_spin_orbit_coupling_eV": 2.47, "spin_orbit_coupling_included": true, "bare_ionisation_energy_eV": 5.22, "bare_electron_affinity_eV": 2.21}, "film": {"formula": "CdTe", "space_group": "F-43m", "lattice_lengths_A": [6.527, 6.527, 6.527], "face": "(110)", "cells_in_the_ending": 1, "outer_planes_before_relaxing": "CdTe, CdTe at 2.3 Å", "on_the_relaxed_bare_face": "each element's outermost atom lies at a depth of 0.0 Å for Te and 0.8 Å for Cd", "note": "The lattice lengths are the unstrained crystal's, and the bare levels the strained film's.", "hse06_gap_eV": 1.29, "r2scan_rvv10_gap_without_spin_orbit_coupling_eV": 1.17, "spin_orbit_coupling_included": true, "bare_ionisation_energy_eV": 5.48, "bare_electron_affinity_eV": 4.19}, "fit": "5 cells of CdTe(110) on 5 of Pr₂O₂Se(01-11), with [1-1-2] along [1-213], in 159.0 Å² and 250 atoms; the film is strained by +4.2% and +1.3% in the plane and −2.5% along its normal", "values": {"valence_offset_eV": 0.57, "conduction_offset_eV": -1.14, "work_of_separation_J_per_m2": 0.37, "shortest_distance_across_A": 2.27, "interface_dipole_eV": 0.84, "alignment": "straddling (type I), with the lower conduction edge in CdTe and the higher valence edge in CdTe"}, "standard_errors": {}, "definitions": {"valence_offset_eV": "The film's valence edge less the substrate's.", "conduction_offset_eV": "The film's conduction edge less the substrate's.", "work_of_separation_J_per_m2": "The energy to part the interface into two relaxed slabs, with the film still strained.", "shortest_distance_across_A": "The shortest distance between an atom of the substrate and one of the film.", "interface_dipole_eV": "How far joining raises the film's levels against the substrate's, from where a common vacuum level puts them."}, "search": ["the learned potential PET-MAD, with D3's dispersion, relaxed 32 placings, and has a work of separation of 0.41 J/m² for this one", "Pr₂O₂Se ends, before relaxing and in one cell of its face, in O, Pr₂Se at 0.9 Å, O at 1.8 Å", "CdTe ends, before relaxing and in one cell of its face, in CdTe, CdTe at 2.3 Å", "the potential has no spin, and was given La in place of Pr"], "other_endings": [], "bonding": "shortest distance across 2.27 Å (Cd–O, the film's atom first); contacts within 1.17 times their covalent radii and 0.7 Å of both atoms' shortest: Cd–O 1.3 per nm² at 2.27–2.36 Å, Cd–Se 1.3 per nm² at 2.77 Å, Te–Pr 3.8 per nm² at 3.27–3.68 Å", "structure": {"cell_A": [[-2.014, 7.894, 0.0], [-18.128, -7.894, 0.0], [0.0, 0.0, 53.76]], "symbols": "O Pr Se Pr O O Pr Se Pr O O Pr Se Pr O O Pr Se Pr O O Pr Se Pr O O Pr Se Pr O O Pr Se Pr O O Pr Se Pr O O Pr Se Pr O O Pr Se Pr O O Pr Se Pr O O Pr Se Pr O O Pr Se Pr O O Pr Se Pr O O Pr Se Pr O O Pr Se Pr O O Pr Se Pr O O Pr Se Pr O O Pr Se Pr O O Pr Se Pr O O Pr Se Pr O O Pr Se Pr O O Pr Se Pr O O Pr Se Pr O O Pr Se Pr O O Pr Se Pr O O Pr Se Pr O O Pr Se Pr O O Pr Se Pr O O Pr Se Pr O Cd Te Cd Te Cd Te Cd Te Cd Te Cd Te Cd Te Cd Te Cd Te Cd Te Cd Te Cd Te Cd Te Cd Te Cd Te Cd Te Cd Te Cd Te Cd Te Cd Te Cd Te Cd Te Cd Te Cd Te Cd Te Cd Te Cd Te Cd Te Cd Te Cd Te Cd Te Cd Te Cd Te Cd Te Cd Te Cd Te Cd Te Cd Te Cd Te Cd Te Cd Te Cd Te Cd Te Cd Te Cd Te Cd Te Cd Te Cd Te Cd Te Cd Te", "substrate_atoms": 150, "positions_from_the_learned_potential_A": [[-12.09, 3.28, 6.94], [-14.1, 2.22, 7.49], [-12.09, -0.21, 7.44], [-10.07, -2.53, 7.88], [-12.09, -3.55, 8.66], [-14.1, 1.7, 9.85], [-12.09, 0.62, 10.62], [-10.07, -1.71, 10.8], [-12.09, -4.06, 10.98], [-12.09, 2.76, 11.74], [-12.09, 0.14, 13.04], [-10.07, -0.93, 13.81], [-12.09, -3.27, 13.95], [-12.09, 2.28, 14.09], [-14.1, 1.22, 14.86], [-10.07, -1.4, 16.17], [-12.09, -2.47, 16.94], [-12.09, 3.08, 17.08], [-14.1, 0.74, 17.22], [-12.09, -0.32, 17.99], [-12.07, -2.94, 19.33], [-10.06, -4.02, 20.12], [-14.09, 1.53, 20.33], [-12.05, -0.79, 20.42], [-10.06, -1.91, 21.2], [-11.97, 3.41, 22.51], [-13.99, 2.4, 23.37], [-16.04, 0.13, 24.05], [-9.95, -2.33, 23.58], [-11.95, -3.3, 24.23], [-8.06, 3.28, 6.94], [-10.08, 2.22, 7.49], [-8.06, -0.21, 7.44], [-6.04, -2.53, 7.88], [-10.07, 4.35, 8.66], [-10.07, 1.7, 9.85], [-8.06, 0.62, 10.62], [-6.04, -1.71, 10.8], [-10.07, 3.83, 10.98], [-8.06, 2.76, 11.74], [-8.06, 0.14, 13.04], [-6.04, -0.93, 13.81], [-8.06, -3.27, 13.95], [-8.06, 2.28, 14.09], [-10.07, 1.22, 14.86], [-6.04, -1.4, 16.17], [-8.06, -2.47, 16.94], [-8.06, 3.08, 17.08], [-10.07, 0.74, 17.22], [-8.06, -0.32, 17.99], [-8.07, -2.94, 19.31], [-8.07, 3.89, 20.08], [-10.07, 1.54, 20.26], [-8.06, -0.8, 20.39], [-6.04, -1.88, 21.16], [-8.13, 3.41, 22.42], [-10.04, 2.32, 23.31], [-12.01, -0.02, 23.45], [-6.01, -2.3, 23.55], [-7.89, -3.43, 24.43], [-4.03, 3.28, 6.94], [-6.05, 2.22, 7.49], [-4.03, -0.21, 7.44], [-4.03, 5.37, 7.88], [-6.04, 4.35, 8.66], [-6.04, 1.7, 9.85], [-4.03, 0.62, 10.62], [-4.03, 6.19, 10.8], [-6.04, 3.83, 10.98], [-4.03, 2.76, 11.74], [-4.03, 0.14, 13.04], [-4.03, 6.97, 13.81], [-6.04, 4.63, 13.95], [-4.03, 2.28, 14.09], [-6.04, 1.22, 14.86], [-4.03, 6.49, 16.17], [-6.04, 5.43, 16.94], [-4.03, 3.08, 17.08], [-6.04, 0.74, 17.22], [-4.03, -0.32, 17.99], [-6.05, 4.98, 19.31], [-4.06, 3.92, 20.07], [-6.07, 1.57, 20.21], [-4.05, -0.76, 20.39], [-4.02, 6.1, 21.17], [-4.13, 3.43, 22.36], [-6.11, 2.39, 23.19], [-8.06, -0.03, 23.29], [-4.12, 5.62, 23.55], [-6.08, 4.52, 24.08], [-18.13, -4.61, 6.94], [-2.02, 2.22, 7.49], [-2.02, 7.69, 7.44], [-18.13, -2.53, 7.88], [-2.01, 4.35, 8.66], [-2.02, 1.7, 9.85], [-18.13, -7.27, 10.62], [-18.13, -1.71, 10.8], [-2.02, 3.83, 10.98], [-18.13, -5.13, 11.74], [-18.13, -7.76, 13.04], [-18.13, -0.93, 13.81], [-2.01, 4.63, 13.95], [-18.13, -5.61, 14.09], [-2.01, 1.22, 14.86], [-18.13, -1.4, 16.17], [-2.01, 5.43, 16.94], [-18.13, -4.81, 17.08], [-2.01, 0.74, 17.22], [-2.01, 7.57, 17.99], [-2.02, 5.0, 19.32], [-18.13, -3.98, 20.08], [-2.02, 1.58, 20.22], [-2.04, 7.13, 20.39], [-18.14, -1.78, 21.13], [-18.18, -4.49, 22.37], [-2.08, 2.47, 23.13], [-4.11, 0.14, 23.32], [-18.2, -2.29, 23.5], [-2.12, 4.59, 23.91], [-14.1, -4.61, 6.94], [-16.12, -5.68, 7.49], [-16.12, -0.21, 7.44], [-14.1, -2.53, 7.88], [-16.11, -3.55, 8.66], [-16.12, -6.19, 9.85], [-16.12, 0.62, 10.62], [-14.1, -1.71, 10.8], [-16.11, -4.06, 10.98], [-14.1, -5.13, 11.74], [-16.11, 0.14, 13.04], [-14.1, -0.93, 13.81], [-16.11, -3.27, 13.95], [-14.1, -5.61, 14.09], [-16.11, -6.68, 14.86], [-14.1, -1.4, 16.17], [-16.11, -2.47, 16.94], [-14.1, -4.81, 17.08], [-18.13, 0.74, 17.22], [-16.11, -0.32, 17.99], [-16.09, -2.91, 19.34], [-14.06, -4.01, 20.11], [-16.09, -6.33, 20.31], [-16.09, -0.8, 20.4], [-14.09, -1.85, 21.17], [-13.93, -4.51, 22.47], [-16.06, -5.38, 23.23], [-18.15, -7.66, 23.76], [-14.01, -2.3, 23.52], [-16.13, -3.19, 23.62], [-8.32, -0.95, 46.05], [-10.96, -1.37, 46.82], [-9.13, 3.47, 44.5], [-7.47, 1.15, 44.41], [-8.14, -0.5, 42.18], [-10.92, -1.25, 42.18], [-11.56, -2.87, 39.93], [-7.49, 1.12, 39.93], [-8.14, -0.5, 37.68], [-10.92, -1.25, 37.68], [-9.15, 3.45, 35.43], [-7.49, 1.12, 35.43], [-8.14, -0.5, 33.18], [-10.92, -1.25, 33.18], [-9.15, 3.45, 30.93], [-7.49, 1.12, 30.93], [-8.22, -0.28, 28.54], [-10.9, -1.38, 28.48], [-9.51, 3.76, 26.58], [-7.53, 1.57, 26.46], [-5.9, 5.37, 46.05], [-8.55, 4.95, 46.82], [-4.69, 1.89, 44.5], [-3.04, -0.43, 44.41], [-5.72, 5.81, 42.18], [-8.5, 5.06, 42.18], [-9.15, 3.45, 39.93], [-3.06, -0.46, 39.93], [-5.72, 5.81, 37.68], [-8.5, 5.06, 37.68], [-4.72, 1.87, 35.43], [-3.06, -0.46, 35.43], [-5.72, 5.81, 33.18], [-8.5, 5.06, 33.18], [-4.72, 1.87, 30.93], [-3.06, -0.46, 30.93], [-5.74, 5.67, 28.82], [-6.57, -2.64, 28.7], [-4.8, 1.36, 27.02], [-3.02, -0.73, 26.59], [-15.17, -5.68, 46.05], [-17.81, -6.1, 46.82], [-15.97, -1.26, 44.5], [-14.32, -3.59, 44.41], [-14.99, -5.24, 42.18], [-17.76, -5.99, 42.18], [-0.28, 0.29, 39.93], [-14.34, -3.62, 39.93], [-14.99, -5.24, 37.68], [-17.76, -5.99, 37.68], [-16.0, -1.29, 35.43], [-14.34, -3.62, 35.43], [-14.99, -5.24, 33.18], [-17.76, -5.99, 33.18], [-16.0, -1.29, 30.93], [-14.34, -3.62, 30.93], [-15.04, -5.32, 28.79], [-17.75, -6.14, 28.6], [-16.01, -1.14, 26.52], [-14.63, -3.76, 26.48], [-1.47, 3.79, 46.05], [-4.11, 3.37, 46.82], [-0.26, 0.32, 44.5], [-18.75, -2.01, 44.41], [-1.29, 4.23, 42.18], [-4.07, 3.48, 42.18], [-4.72, 1.87, 39.93], [-18.77, -2.04, 39.93], [-1.29, 4.23, 37.68], [-4.07, 3.48, 37.68], [-0.28, 0.29, 35.43], [-18.77, -2.04, 35.43], [-1.29, 4.23, 33.18], [-4.07, 3.48, 33.18], [-0.28, 0.29, 30.93], [-18.77, -2.04, 30.93], [-1.21, 4.05, 28.85], [-3.99, 3.44, 28.7], [-0.25, -0.07, 26.51], [-18.6, -2.19, 26.72], [-12.75, 0.63, 46.05], [-15.39, 0.21, 46.82], [-11.54, -2.84, 44.5], [-11.9, 2.72, 44.41], [-12.57, 1.08, 42.18], [-15.35, 0.33, 42.18], [-16.0, -1.29, 39.93], [-11.92, 2.69, 39.93], [-12.57, 1.08, 37.68], [-15.35, 0.33, 37.68], [-11.56, -2.87, 35.43], [-11.92, 2.69, 35.43], [-12.57, 1.08, 33.18], [-15.35, 0.33, 33.18], [-11.56, -2.87, 30.93], [-11.92, 2.69, 30.93], [-12.49, 0.96, 28.74], [-15.28, 0.37, 28.73], [-11.89, -3.33, 26.62], [-12.03, 2.47, 26.39]], "relaxed_positions_A": [[-12.09, 3.28, 6.94], [-14.1, 2.22, 7.49], [-12.09, -0.21, 7.44], [-10.07, -2.53, 7.88], [-12.09, -3.55, 8.66], [-14.1, 1.7, 9.85], [-12.09, 0.62, 10.62], [-10.07, -1.71, 10.8], [-12.09, -4.06, 10.98], [-12.09, 2.76, 11.74], [-12.09, 0.14, 13.04], [-10.07, -0.93, 13.81], [-12.09, -3.27, 13.95], [-12.09, 2.28, 14.09], [-14.1, 1.22, 14.86], [-10.07, -1.4, 16.17], [-12.09, -2.47, 16.94], [-12.09, 3.08, 17.08], [-14.1, 0.74, 17.22], [-12.09, -0.32, 17.99], [-12.07, -2.96, 19.3], [-10.06, -4.04, 20.07], [-14.09, 1.51, 20.29], [-12.06, -0.82, 20.39], [-10.06, -1.93, 21.14], [-11.98, 3.36, 22.42], [-13.98, 2.36, 23.29], [-16.04, 0.09, 23.94], [-9.96, -2.39, 23.48], [-11.95, -3.35, 24.19], [-8.06, 3.28, 6.94], [-10.08, 2.22, 7.49], [-8.06, -0.21, 7.44], [-6.04, -2.53, 7.88], [-10.07, 4.35, 8.66], [-10.07, 1.7, 9.85], [-8.06, 0.62, 10.62], [-6.04, -1.71, 10.8], [-10.07, 3.83, 10.98], [-8.06, 2.76, 11.74], [-8.06, 0.14, 13.04], [-6.04, -0.93, 13.81], [-8.06, -3.27, 13.95], [-8.06, 2.28, 14.09], [-10.07, 1.22, 14.86], [-6.04, -1.4, 16.17], [-8.06, -2.47, 16.94], [-8.06, 3.08, 17.08], [-10.07, 0.74, 17.22], [-8.06, -0.32, 17.99], [-8.07, -2.97, 19.28], [-8.07, 3.87, 20.03], [-10.08, 1.51, 20.23], [-8.06, -0.82, 20.36], [-6.04, -1.89, 21.1], [-8.14, 3.36, 22.34], [-10.05, 2.27, 23.23], [-12.02, -0.07, 23.4], [-6.01, -2.38, 23.43], [-7.91, -3.47, 24.35], [-4.03, 3.28, 6.94], [-6.05, 2.22, 7.49], [-4.03, -0.21, 7.44], [-4.03, 5.37, 7.88], [-6.04, 4.35, 8.66], [-6.04, 1.7, 9.85], [-4.03, 0.62, 10.62], [-4.03, 6.19, 10.8], [-6.04, 3.83, 10.98], [-4.03, 2.76, 11.74], [-4.03, 0.14, 13.04], [-4.03, 6.97, 13.81], [-6.04, 4.63, 13.95], [-4.03, 2.28, 14.09], [-6.04, 1.22, 14.86], [-4.03, 6.49, 16.17], [-6.04, 5.43, 16.94], [-4.03, 3.08, 17.08], [-6.04, 0.74, 17.22], [-4.03, -0.32, 17.99], [-6.05, 4.96, 19.28], [-4.06, 3.91, 20.04], [-6.07, 1.55, 20.18], [-4.05, -0.78, 20.36], [-4.03, 6.08, 21.14], [-4.14, 3.38, 22.3], [-6.12, 2.33, 23.12], [-8.06, -0.08, 23.3], [-4.13, 5.53, 23.48], [-6.09, 4.45, 24.02], [-18.13, -4.61, 6.94], [-2.02, 2.22, 7.49], [-2.02, 7.69, 7.44], [-18.13, -2.53, 7.88], [-2.01, 4.35, 8.66], [-2.02, 1.7, 9.85], [-18.13, -7.27, 10.62], [-18.13, -1.71, 10.8], [-2.02, 3.83, 10.98], [-18.13, -5.13, 11.74], [-18.13, -7.76, 13.04], [-18.13, -0.93, 13.81], [-2.01, 4.63, 13.95], [-18.13, -5.61, 14.09], [-2.01, 1.22, 14.86], [-18.13, -1.4, 16.17], [-2.01, 5.43, 16.94], [-18.13, -4.81, 17.08], [-2.01, 0.74, 17.22], [-2.01, 7.57, 17.99], [-2.02, 4.98, 19.29], [-18.13, -3.98, 20.06], [-2.01, 1.57, 20.18], [-2.04, 7.11, 20.36], [-18.15, -1.79, 21.11], [-18.18, -4.54, 22.32], [-2.09, 2.39, 23.05], [-4.11, 0.09, 23.3], [-18.23, -2.37, 23.44], [-2.13, 4.49, 23.9], [-14.1, -4.61, 6.94], [-16.12, -5.68, 7.49], [-16.12, -0.21, 7.44], [-14.1, -2.53, 7.88], [-16.11, -3.55, 8.66], [-16.12, -6.19, 9.85], [-16.12, 0.62, 10.62], [-14.1, -1.71, 10.8], [-16.11, -4.06, 10.98], [-14.1, -5.13, 11.74], [-16.11, 0.14, 13.04], [-14.1, -0.93, 13.81], [-16.11, -3.27, 13.95], [-14.1, -5.61, 14.09], [-16.11, -6.68, 14.86], [-14.1, -1.4, 16.17], [-16.11, -2.47, 16.94], [-14.1, -4.81, 17.08], [-18.13, 0.74, 17.22], [-16.11, -0.32, 17.99], [-16.1, -2.94, 19.3], [-14.06, -4.02, 20.08], [-16.09, -6.35, 20.28], [-16.1, -0.82, 20.37], [-14.1, -1.87, 21.13], [-13.94, -4.55, 22.41], [-16.07, -5.43, 23.15], [-18.15, -7.71, 23.69], [-14.02, -2.37, 23.46], [-16.14, -3.24, 23.61], [-8.31, -0.94, 46.01], [-10.95, -1.36, 46.79], [-9.12, 3.48, 44.46], [-7.46, 1.15, 44.37], [-8.13, -0.5, 42.14], [-10.91, -1.25, 42.14], [-11.56, -2.87, 39.89], [-7.48, 1.12, 39.89], [-8.13, -0.5, 37.64], [-10.91, -1.25, 37.64], [-9.14, 3.45, 35.39], [-7.48, 1.12, 35.39], [-8.13, -0.5, 33.14], [-10.91, -1.25, 33.14], [-9.14, 3.45, 30.89], [-7.48, 1.12, 30.89], [-8.22, -0.27, 28.48], [-10.91, -1.36, 28.47], [-9.51, 3.78, 26.49], [-7.49, 1.62, 26.46], [-5.89, 5.37, 46.01], [-8.54, 4.95, 46.79], [-4.69, 1.9, 44.46], [-3.03, -0.43, 44.37], [-5.71, 5.82, 42.14], [-8.49, 5.07, 42.14], [-9.14, 3.45, 39.89], [-3.05, -0.46, 39.89], [-5.71, 5.82, 37.64], [-8.49, 5.07, 37.64], [-4.71, 1.87, 35.39], [-3.05, -0.46, 35.39], [-5.71, 5.82, 33.14], [-8.49, 5.07, 33.14], [-4.71, 1.87, 30.89], [-3.05, -0.46, 30.89], [-5.75, 5.68, 28.77], [-6.58, -2.64, 28.67], [-4.76, 1.36, 26.98], [-2.99, -0.73, 26.55], [-15.16, -5.68, 46.01], [-17.8, -6.1, 46.79], [-15.97, -1.26, 44.46], [-14.31, -3.59, 44.37], [-14.98, -5.23, 42.14], [-17.76, -5.99, 42.14], [-0.28, 0.29, 39.89], [-14.33, -3.62, 39.89], [-14.98, -5.23, 37.64], [-17.76, -5.99, 37.64], [-15.99, -1.29, 35.39], [-14.33, -3.62, 35.39], [-14.98, -5.23, 33.14], [-17.76, -5.99, 33.14], [-15.99, -1.29, 30.89], [-14.33, -3.62, 30.89], [-15.02, -5.31, 28.75], [-17.73, -6.13, 28.56], [-15.96, -1.15, 26.42], [-14.6, -3.75, 26.45], [-1.46, 3.79, 46.01], [-4.11, 3.38, 46.79], [-0.25, 0.32, 44.46], [-18.74, -2.01, 44.37], [-1.28, 4.24, 42.14], [-4.06, 3.49, 42.14], [-4.71, 1.87, 39.89], [-18.76, -2.04, 39.89], [-1.28, 4.24, 37.64], [-4.06, 3.49, 37.64], [-0.28, 0.29, 35.39], [-18.76, -2.04, 35.39], [-1.28, 4.24, 33.14], [-4.06, 3.49, 33.14], [-0.28, 0.29, 30.89], [-18.76, -2.04, 30.89], [-1.18, 4.07, 28.79], [-3.97, 3.46, 28.66], [-0.24, -0.08, 26.45], [-18.56, -2.16, 26.69], [-12.74, 0.64, 46.01], [-15.39, 0.22, 46.79], [-11.53, -2.84, 44.46], [-11.89, 2.73, 44.37], [-12.56, 1.08, 42.14], [-15.34, 0.33, 42.14], [-15.99, -1.29, 39.89], [-11.92, 2.7, 39.89], [-12.56, 1.08, 37.64], [-15.34, 0.33, 37.64], [-11.56, -2.87, 35.39], [-11.92, 2.7, 35.39], [-12.56, 1.08, 33.14], [-15.34, 0.33, 33.14], [-11.56, -2.87, 30.89], [-11.92, 2.7, 30.89], [-12.49, 0.99, 28.68], [-15.27, 0.37, 28.69], [-11.86, -3.32, 26.54], [-12.02, 2.46, 26.32]], "largest_force_eV_per_A": 0.059}, "run_times": ["structure search with the learned potential PET-MAD and D3 (250 atoms): 361 s on 16 vCPUs (AMD EPYC).", "r²SCAN+rVV10 potentials and edges of a bulk crystal in our DFT code, 2 runs (2 to 5 atoms): 4 to 7 s each on 16 vCPUs (AMD EPYC).", "HSE06 band edges of a bulk crystal in our DFT code (5 atoms): 22 s on 16 vCPUs (AMD EPYC).", "HSE06 band edges of a bulk crystal in our DFT code (2 atoms): 9 s on 16 vCPUs (AMD EPYC).", "r²SCAN+rVV10 relaxation of a slab in our DFT code, 3 runs (100 to 250 atoms): 166 to 4,647 s each on 16 vCPUs (Intel Xeon).", "r²SCAN+rVV10 single point of a slab in our DFT code (250 atoms): 934 s on 60 vCPUs (Intel Xeon).", "r²SCAN+rVV10 single point of a slab in our DFT code, 2 runs (100 to 150 atoms): 240 to 415 s each on 16 vCPUs (Intel Xeon)."]}